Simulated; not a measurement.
{"formula": "MnMo6Te6", "space_group": "C2/m", "property": "orbital make-up of the electronic states", "method": {"name": "r²SCAN+rVV10, with Löwdin's projections of the states", "program": "our DFT code", "known_error": "In our tests on 61 crystals, our DFT code and VASP agreed within 0.05 eV on a centre and 1 point on a share nine times in ten, but another choice of orbitals often changes a share by 10 to 60% of itself, and typically moves a centre by 0.1 eV, or by 0.3 for an early metal's d and 0.7 for a metal's p."}, "notes": ["Our DFT code projects the states on free atoms' orbitals, made orthogonal by Löwdin's method, and our own script averages over energy, so counts and shares are approximate.", "A shell's centre is the mean energy of the middle 80% of its filled states, over all its element's atoms, and its marks are the means around their 10% and 90% points. Its count includes its share of the bonds, so a formally empty shell has one too.", "Energies are from the Fermi level, and states are counted down to −12 eV, or −17 for Mo 4d, Te 5s and Te 5p. A shell may have gaps between its marks, so its centre is a mean and needn't be a level. Weight in a distant band can pull a mark far out, and the centre too.", "Densities of states are of both spins, and are converged to about 5%, except beside narrow peaks and in dips. Those at the Fermi level are averaged over about 0.1 eV, so beside a steep edge they take in its tail.", "The rest of the states lies in shells that aren't named, such as most elements' outer s, or in no orbital, as between the atoms. Most metals' empty p shells aren't projected on, so their neighbours' counts and shares take in part of that weight.", "These states are calculated without spin–orbit coupling, which would split Te 5p.", "The remaining notes are on the crystal's structure and ground state.", "r²SCAN+rVV10 can give a metal moments that are too large, or that the real one lacks, and can choose the wrong order."], "caution": "The crystal's structure or ground state is in some doubt; see the notes after the results.", "structure": {"cell": {"a": 17.84, "b": 4.551, "c": 9.327, "beta": 121.22}, "sites": [["Mn", "2a", 0, 0, 0], ["Mo", "4i", 0.1512, 0, 0.9283], ["Mo", "4i", 0.2874, 0, 0.8848], ["Mo", "4i", 0.3124, 0, 0.1888], ["Te", "4i", 0.1194, 0, 0.6003], ["Te", "4i", 0.1753, 0, 0.2586], ["Te", "4i", 0.4657, 0, 0.1725]], "relaxed_in": "r²SCAN+rVV10", "starting_structure": "a guess, made by putting other elements into another crystal's structure, and relaxing or resizing it with learned potentials"}, "values": {"filled_shells": {"Mn 3d": {"electrons_per_atom": 5.4, "centre_eV": -3.96, "lower_mark_eV": -5.0, "upper_mark_eV": -2.1}, "Mo 4d": {"electrons_per_atom": 5.2, "centre_eV": -2.88, "lower_mark_eV": -5.4, "upper_mark_eV": -1.2}, "Te 5s": {"electrons_per_atom": 1.8, "centre_eV": -11.77, "lower_mark_eV": -12.5, "upper_mark_eV": -7.4}, "Te 5p": {"electrons_per_atom": 4.4, "centre_eV": -3.38, "lower_mark_eV": -5.5, "upper_mark_eV": -1.2}}, "states_at_the_fermi_level_per_eV_per_atom": 0.12, "mean_states_per_eV_per_atom_in_ranges_from_the_fermi_level": {"−1.5 to 0 eV": 0.53, "−0.3 to 0 eV": 0.11, "0 to 0.3 eV": 0.14, "0 to 1.5 eV": 0.71}, "shares_at_the_fermi_level_percent": {"Mo 4d": 67, "Te 5p": 15, "Mn 3d": 12, "Te 5s": 1, "the rest": 6}, "states_at_the_fermi_level_per_eV_per_atom_of_its_element": {"Mn 3d": 0.18, "Mo 4d": 0.17, "Te 5s": 0.001, "Te 5p": 0.038}}, "ground_state": {"method": "r²SCAN+rVV10", "program": "our DFT code", "energy_above_hull_meV_per_atom": 0, "magnetic_order": "ferromagnetic", "kind_of_order_is_decided_in_this_method": false}, "notes_on_the_results": {"notes": ["Within 1.5 eV of the Fermi level the density of states, per eV and atom and averaged over about 0.1 eV, is highest (1.41) at +1.30 eV. Within 1.5 eV of the Fermi level it is lowest (0.098) at −0.25 eV.", "The remaining notes are on the crystal's structure and ground state.", "The magnetic order is undecided, since the lowest states are too close to rank with confidence."]}, "run_times": {"this_property": ["Our DFT code, r²SCAN+rVV10 single point with density of states, 2 runs (13 atoms, 15×15×15 k-mesh for the density of states, spin-polarised): 7.5 min (8×8×8 k-mesh) and 24 min (12×12×12 k-mesh) on 16 vCPUs (AMD EPYC)."]}}